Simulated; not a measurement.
{"series": "Local modes of an interstitial atom in monoclinic ZrO₂", "what_changes": "the atom, with its charge", "about": "These values are gathered from the members' own records, and the series may have further members that aren't given here. A pair of members is compared in the methods that have both. The methods disagree on it if two put it in opposite orders, each by more than any stated margin, and it's otherwise too close to tell if one is within that margin. Signs are counted likewise. A percentage is null where the mean size is within the margin. Agreement between methods doesn't show that they're right.", "quantities": [{"quantity": "the harmonic wavenumber of the highest local vibrational mode of the defect's light atoms and their neighbours, in cm⁻¹", "methods_and_checks": [{"for": ["H_i(+1)", "H_i(-1)"], "about": "Plane-wave PAW DFT in VASP, by finite displacements, in cells of 64 to 224 sites. Each method relaxes the defect itself, on one fixed lattice. A mode counts as local only outside the host's phonon bands, so a defect with none may still vibrate faster than one whose mode lies in a gap between them. Another method's value is for the mode that is highest in r²SCAN, though it may not be that method's own highest. It's r²SCAN's value times their ratio, which may be from a smaller cell or fewer k-points. A small v is a vacancy. For modes of H, r²SCAN passed a check against 43 measured lines, mostly stretches, in Si, Ge, III–V and II–VI compounds and oxides. Taking the anharmonic fundamental where one is given, it was 3.3% off on average and 12% at worst, and its changes between defects in one host were 15% off, with the right sign in all 61 that were over 3%. Ten of those stretches have only a harmonic value, which was 5% too high on average. With the same anharmonic shifts, HSE06 was about 4% off (mostly too high), PBEsol 6% (mostly too low) and RPBE 3%."}, {"for": ["C_i(+2)", "C_i(+4)", "N_i(+1)", "N_i(+2)", "N_i(+3)", "N_i(-1)", "O_i(+2)", "O_i(-2)", "O_i(0)", "F_i(-1)"], "about": "Plane-wave PAW DFT in VASP, by finite displacements, in cells of 64 to 224 sites. Each method relaxes the defect itself, on one fixed lattice. A mode counts as local only outside the host's phonon bands, so a defect with none may still vibrate faster than one whose mode lies in a gap between them. Another method's value is for the mode that is highest in r²SCAN, though it may not be that method's own highest. It's r²SCAN's value times their ratio, which may be from a smaller cell or fewer k-points. A small v is a vacancy. For modes of heavier atoms, r²SCAN passed a check against 45 measured lines in semiconductors, with none in an oxide. It found no mode for one. Its harmonic values of the rest were 2.0% off on average and 9% at worst, and its changes between defects in one host were 8% off, with the right sign in 269 of the 270 that were over 3%. HSE06 was about 2% off, and PBEsol and RPBE 3 to 4% too low."}], "members": [{"member": "H_i(+1)", "note": "In r²SCAN it lies 336% above the host's phonon bands. The light atom with the largest share is H (94%), which is nearest to O at 0.98 Å and Zr at 2.38 Å.", "r²SCAN": 3512.0, "HSE06": 3575.0, "PBEsol": 3282.0, "RPBE": 3447.0}, {"member": "H_i(-1)", "note": "In r²SCAN it lies 79% above the host's phonon bands. The light atom with the largest share is H (98%), which is nearest to Zr at 2.00 Å and Zr at 2.01 Å.", "r²SCAN": 1446.0, "HSE06": 1435.0, "RPBE": 1430.0}, {"member": "C_i(+2)", "note": "In r²SCAN it lies 59% above the host's phonon bands. The light atom with the largest share is C (63%), which is nearest to O at 1.31 Å and O at 1.32 Å.", "r²SCAN": 1282.0, "HSE06": 1333.0, "PBEsol": 1254.0, "RPBE": 1249.0}, {"member": "C_i(+4)", "note": "In r²SCAN it lies 88% above the host's phonon bands. The light atom with the largest share is C (74%), which is nearest to O at 1.28 Å and O at 1.28 Å. Its form may be metastable in r²SCAN.", "r²SCAN": 1514.0, "HSE06": 1563.0, "PBEsol": 1491.0, "RPBE": 1479.0}, {"member": "N_i(+1)", "note": "In r²SCAN it lies 10% above the host's phonon bands. The light atom with the largest share is N (53%), which is nearest to O at 1.45 Å and O at 1.51 Å.", "r²SCAN": 884.0, "HSE06": 950.0, "PBEsol": 879.0, "RPBE": 851.0}, {"member": "N_i(+2)", "note": "In r²SCAN it lies 37% above the host's phonon bands. The light atom with the largest share is N (63%), which is nearest to O at 1.36 Å and O at 1.37 Å.", "r²SCAN": 1102.0, "HSE06": 1174.0, "PBEsol": 1083.0, "RPBE": 1066.0}, {"member": "N_i(+3)", "note": "In r²SCAN it lies 59% above the host's phonon bands. The light atom with the largest share is N (57%), which is nearest to O at 1.26 Å and O at 1.28 Å.", "r²SCAN": 1285.0, "HSE06": 1412.0, "PBEsol": 1258.0, "RPBE": 1236.0}, {"member": "N_i(-1)", "note": "In r²SCAN it lies 11% above the host's phonon bands. The light atom with the largest share is N (52%), which is nearest to O at 1.49 Å and Zr at 2.11 Å. Its form may be metastable in r²SCAN.", "r²SCAN": 893.0, "HSE06": 953.0, "PBEsol": 902.0, "RPBE": 869.0}, {"member": "O_i(+2)", "note": "In r²SCAN it lies 4% above the host's phonon bands, but so near them that the longest longitudinal optical waves, which the cell lacks, may reach it. The light atom with the largest share is O (50%), which is nearest to O at 1.46 Å and O at 1.49 Å.", "r²SCAN": 840.0, "HSE06": 954.0, "PBEsol": 818.0, "RPBE": 788.0}, {"member": "O_i(-2)", "note": "In r²SCAN no such mode was found."}, {"member": "O_i(0)", "note": "In r²SCAN it lies 15% above the host's phonon bands. The light atom with the largest share is O (49%), which is nearest to O at 1.48 Å and Zr at 2.20 Å.", "r²SCAN": 928.0, "HSE06": 1008.0, "PBEsol": 925.0}, {"member": "F_i(-1)", "note": "In r²SCAN no such mode was found."}], "agreement": {"margin": 10.0, "all methods": {"on_each_member's_sign": {"agree": 10, "disagree": 0}, "on_each_pair's_order": {"agree": 41, "disagree": 1, "too_close_to_tell": 3}}, "HSE06 against r²SCAN": {"on_each_member's_sign": {"agree": 10, "disagree": 0}, "on_each_pair's_order": {"agree": 41, "disagree": 0, "too_close_to_tell": 4}, "mean_difference": 67.1, "mean_absolute_difference_as_percent_of_the_mean_size": 5.1, "mean_absolute_difference_in_changes_between_members_as_percent_of_their_mean_size": 5.8}, "PBEsol against r²SCAN": {"on_each_member's_sign": {"agree": 9, "disagree": 0}, "on_each_pair's_order": {"agree": 34, "disagree": 0, "too_close_to_tell": 2}, "mean_difference": -38.7, "mean_absolute_difference_as_percent_of_the_mean_size": 3.0, "mean_absolute_difference_in_changes_between_members_as_percent_of_their_mean_size": 7.9}, "RPBE against r²SCAN": {"on_each_member's_sign": {"agree": 9, "disagree": 0}, "on_each_pair's_order": {"agree": 34, "disagree": 0, "too_close_to_tell": 2}, "mean_difference": -38.1, "mean_absolute_difference_as_percent_of_the_mean_size": 2.7, "mean_absolute_difference_in_changes_between_members_as_percent_of_their_mean_size": 2.3}}}]}